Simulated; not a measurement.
{"formula": "EuMnH5", "space_group": "Pnma", "property": "Bader charges", "method": {"name": "r²SCAN, with Bader's analysis of the density", "program": "our DFT code", "known_error": "In our tests on over 100 crystals, our DFT code's and VASP's mean charges of an element differed by 0.01 e in the median, and by about 0.3 e at most, in perchlorates, where our DFT code's match a calculation with all the electrons."}, "notes": ["Sites are numbered by element in the order of the structure's list, and are given only where an element's atoms differ by 0.05 e or more.", "A Bader charge is not an oxidation state: in a salt it's usually smaller, and in an alloy it also counts how the atoms share the space.", "Our own script averages the atoms' charges, and gives any maximum of the density on a bond between two like atoms of a non-metal or metalloid to those atoms.", "Electrons between the atoms, as in an electride, count as an atom's unless the density has a maximum there.", "The remaining notes are on the crystal's structure and ground state.", "r²SCAN can make the volume of a compound of divalent Eu 5% too small.", "r²SCAN can give a metal moments that are too large, or that the real one lacks, and can choose the wrong order."], "caution": "The crystal's structure or ground state is in some doubt; see the notes after the results.", "structure": {"cell": {"a": 4.344, "b": 4.81, "c": 11.607}, "sites": [["Eu", "4c", 0.238, 0.25, 0.1015], ["Mn", "4c", 0.2083, 0.25, 0.8222], ["H", "4c", 0.4273, 0.25, 0.5891], ["H", "8d", 0.0101, 0.5329, 0.2534], ["H", "8d", 0.2028, 0.5097, 0.4175]], "relaxed_in": "r²SCAN", "starting_structure": "a guess, made by putting other elements into another crystal's structure, and relaxing or resizing it with learned potentials"}, "values": {"mean_charges_e": {"Eu": 1.55, "Mn": 0.9, "H": -0.49}, "charges_of_unlike_sites_e": {"H1": -0.43, "H2": -0.49, "H3": -0.52}, "mean_basin_volumes_Å3": {"Eu": 17.9, "Mn": 10.2, "H": 6.5}}, "ground_state": {"method": "r²SCAN", "program": "our DFT code", "energy_above_hull_meV_per_atom": 0, "magnetic_order": "ferrimagnetic", "kind_of_order_is_decided_in_this_method": false}, "notes_on_the_results": {"notes": ["The remaining notes are on the crystal's structure and ground state.", "The magnetic order is undecided, since the lowest states are too close to rank with confidence.", "r²SCAN puts europium's filled 4f states too high, which often closes a gap, and then makes its magnetic order unreliable. In that functional the crystal's electrons nearly fill whole bands, so the real one may well be a semiconductor."]}, "run_times": {"this_property": ["Our DFT code, r²SCAN single point with Bader charges (28 atoms, 336 k-points, spin-polarised): 1.7 min on 16 vCPUs (Intel Xeon)."]}}